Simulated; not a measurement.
{"subject": "Diffusion of O as an interstitial along the coincidence interface of Al3Sc(111) with Ti-terminated TiN(111)", "series": ["Interstitials diffusing along the coincidence interface of Al3Sc(111) with Ti-terminated TiN(111), in which the moving element changes", "Diffusion of O as an interstitial along interfaces of Al3Sc (L12), in which the liner or cap changes"], "method": "Plane-wave PAW r²SCAN, at a cutoff of 540 eV, with no spin–orbit coupling, zero-point energy, tunnelling or entropy. The periodic cell has 156 sites and one defect, 10.0 Å from its images. Its size is fixed, as are the atoms at its second interface, 14.3 Å away through the Al3Sc and 9.7 Å on the other side. The perfect crystal's cell has 108 sites, and meshes that are about as dense. A learned potential proposed the defect's forms and the hops between them, some of several atoms at once, from 4.5 Å into the Al3Sc, where heights are negative, to 1.0 Å beyond the interface. The guest wasn't tried on the sites of the TiN or inside that, where it may lie lower. An optimiser of ours then relaxed on r²SCAN's forces the forms that might be lowest, and the forms and saddles of the lowest routes, aiming at 0.03 eV/Å, on 4 k-points and with a Gaussian smearing of 0.25 eV. Those runs had no spin. Hops in which atoms pass from site to site in a ring round the cell, or that take an antisite about half its width from the rest of the defect, were left out. Each relaxed hop was traced from end to end, in steps that move no atom by more than about 1 Å, so a short one may have no points but its ends and its top. No frequencies were calculated. Each energy is a single point on 28 k-points, with a search for lower electronic states, extrapolated from a smearing of 0.15 eV. There the program solves a few k-points and interpolates to the rest, and the search's trials take a coarser mesh. The other methods are such single points on r²SCAN's deciding structures, on 28 k-points, scaled to their own volume of Al3Sc: PBEsol (510 eV, lengths × 0.9961) and RPBE (510 eV, lengths × 1.0128). Lengths, charges and moments are r²SCAN's. A route is a chain of hops that carries O on without end, at least partly along the named direction, and its migration barrier is its highest point over that defect's lowest form. Each migration barrier counts from the lowest state in its own cell, so where the interface binds the mover it can have a higher one than the crystal and still carry more.", "known_errors": "In random cases without a gap, a second search, twice as hard and on another potential, changed the easiest direction's value by 0.03 eV on average (2% of the mean value), and by over 0.1 eV in 4 of 32, and the other direction's by 0.02 eV on average (1% of the mean value), and by over 0.1 eV in 3 of 32. In tests, mostly of metals' grain boundaries, a new search in a cell of about twice the area changed the easiest direction's value by 0.15 eV on average (8% of the mean value), and by over 0.1 eV in 7 of 12, and the other direction's by 0.13 eV on average (6% of the mean value), and by over 0.1 eV in 3 of 11. One ordered boundary or interface at 0 K isn't a real one, which is more disordered and has many routes.", "lab_check": "This sort missed its lab check, of activation energies along wires' interfaces. Differences between liners or caps were off by 0.39 eV, or 128% of their measured size. Real liners and caps are often amorphous, and ours are crystals.", "clean_interface": {"method": "r²SCAN", "surface_cells_of_wire_and_partner": [1, 4], "angle_between_their_shortest_lattice_vectors_deg": 0.0, "wire_strain_percent": 0, "partner_principal_strains_percent": [-3.4, -3.4], "wire_thickness_A": 14.3, "partner_thickness_A": 9.7, "wire_atoms_in_a_full_layer": 12, "wire_atoms_added_at_the_interface": 0, "wires_outer_layers": [{"atoms": 12, "spacing_from_the_partners_first_layer_A": 2.33}], "pairs_across_the_interface": {"Al-N": {"shortest_A": 3.82}, "Al-Ti": {"shortest_A": 2.82, "within_3.37_A": {"pairs_per_nm2": 31.1, "mean_A": 2.82}}, "Sc-N": {"shortest_A": 4.02}, "Sc-Ti": {"shortest_A": 3.0, "within_3.96_A": {"pairs_per_nm2": 10.4, "mean_A": 3.0}}}, "work_of_separation_J_m2": 3.97, "work_of_parting_one_layer_within_the_wire_J_m2": 2.72, "found_by": "learned potentials' searches over translations and the number of the wire's formula units, with the lowest forms relaxed in r²SCAN. The orientation and termination were chosen, and the interface was kept sharp."}, "in_the_perfect_crystal": [{"defect": "O as an interstitial", "searched": {"PET-MAD": {"starts": 25, "forms": 2, "paths": 33}, "r²SCAN": {"forms": 2, "paths": 3, "further_tops_looked_at": 2}}, "forms": [{"form": "A", "O": {"neighbours_A": {"Al": [1.82, 1.82, 1.82], "Sc": [2.12]}, "next_atom_beyond_those_A": 3.19, "Voronoi_volume_A3": 10.5, "Bader_charge_e": -1.87}, "over_the_lowest_form_eV": {"r²SCAN": 0.0}}, {"form": "B", "O": {"neighbours_A": {"Al": [1.76, 1.76], "Sc": [2.21, 2.21]}, "next_atom_beyond_those_A": 2.9, "Voronoi_volume_A3": 10.5, "Bader_charge_e": -1.8}, "over_the_lowest_form_eV": {"r²SCAN": 0.34}}], "main_hops": [{"hop": 1, "between_forms": ["A", "B"], "atoms_that_move_A": [["O", 1.13]], "O_at_the_top": {"neighbours_A": {"Al": [1.76, 1.76]}, "next_atom_beyond_those_A": 2.16, "Voronoi_volume_A3": 10.7, "Bader_charge_e": -1.82}, "top_over_its_two_ends_eV": {"r²SCAN": [0.46, 0.12]}, "top_over_the_lowest_form_eV": {"r²SCAN": 0.46}}, {"hop": 2, "between_forms": ["A", "B"], "atoms_that_move_A": [["O", 2.09]], "O_at_the_top": {"neighbours_A": {"Al": [1.82, 2.06, 2.07], "Sc": [2.18, 2.18]}, "next_atom_beyond_those_A": 2.62, "Voronoi_volume_A3": 9.7, "Bader_charge_e": -1.87}, "top_over_its_two_ends_eV": {"r²SCAN": [0.59, 0.25]}, "top_over_the_lowest_form_eV": {"r²SCAN": 0.59}}], "lowest_route_in_any_direction": {"hops_in_a_repeat": 4, "repeat_A": 4.09, "highest_hop": 2, "migration_barrier_eV": {"r²SCAN": 0.59, "PBEsol": 0.43, "RPBE": 0.52}}}], "at_the_interface": [{"defect": "O as an interstitial", "searched": {"PET-MAD": {"starts": 71, "forms": 15, "paths": 167}, "r²SCAN": {"forms": 7, "paths": 5, "further_tops_looked_at": 2}}, "forms": [{"form": "A", "O": {"height_A": 0.34, "neighbours_A": {"Sc": [1.9], "Ti": [1.9, 1.9, 1.9]}, "next_atom_beyond_those_A": 2.63, "Voronoi_volume_A3": 10.4}, "over_the_lowest_form_eV": {"r²SCAN": 0.0}}, {"form": "B", "O": {"height_A": -0.16, "neighbours_A": {"Al": [2.0, 2.0], "Ti": [2.09, 2.12, 2.13], "Sc": [2.11], "N": [2.58]}, "next_atom_beyond_those_A": 3.45, "Voronoi_volume_A3": 8.9}, "over_the_lowest_form_eV": {"r²SCAN": 0.03}}, {"form": "C", "O": {"height_A": -2.99, "neighbours_A": {"Al": [1.81, 1.81], "Sc": [2.11, 2.14]}, "next_atom_beyond_those_A": 2.82, "Voronoi_volume_A3": 10.3}, "over_the_lowest_form_eV": {"r²SCAN": 0.3}}, {"form": "D", "O": {"height_A": -2.79, "neighbours_A": {"Al": [1.82, 1.86, 1.86], "Sc": [2.12]}, "next_atom_beyond_those_A": 3.19, "Voronoi_volume_A3": 10.7}, "over_the_lowest_form_eV": {"r²SCAN": 0.45}}, {"form": "E", "O": {"height_A": -3.31, "neighbours_A": {"Al": [1.83, 1.83, 1.83], "Sc": [2.07]}, "next_atom_beyond_those_A": 3.16, "Voronoi_volume_A3": 10.5}, "over_the_lowest_form_eV": {"r²SCAN": 0.62}}], "main_hops": [{"hop": 1, "between_forms": ["C", "D"], "atoms_that_move_A": [["O", 1.99]], "O_at_the_top": {"height_A": -2.6, "neighbours_A": {"Al": [1.78, 1.79]}, "next_atom_beyond_those_A": 2.12, "Voronoi_volume_A3": 10.7}, "top_over_its_two_ends_eV": {"r²SCAN": [0.41, 0.26]}, "top_over_the_lowest_form_eV": {"r²SCAN": 0.71}}, {"hop": 2, "between_forms": ["C", "E"], "atoms_that_move_A": [["O", 1.3]], "O_at_the_top": {"height_A": -3.3, "neighbours_A": {"Al": [1.78, 1.78, 2.21], "Sc": [2.09]}, "next_atom_beyond_those_A": 2.78, "Voronoi_volume_A3": 10.6}, "top_over_its_two_ends_eV": {"r²SCAN": [0.52, 0.21]}, "top_over_the_lowest_form_eV": {"r²SCAN": 0.82}}], "lowest_route_along_[10-1]": {"hops_in_a_repeat": 4, "repeat_A": {"[10-1]": 2.89, "[-12-1]": 5.0}, "highest_hop": 2, "migration_barrier_eV": {"r²SCAN": 0.82, "PBEsol": 0.88, "RPBE": 0.68}}, "lowest_route_along_[-12-1]": {"hops_in_a_repeat": 4, "repeat_A": {"[10-1]": 2.89, "[-12-1]": 5.0}, "highest_hop": 2, "migration_barrier_eV": {"r²SCAN": 0.82, "PBEsol": 0.88, "RPBE": 0.68}}}], "result": {"in the perfect crystal": {"migration_barrier_eV": {"r²SCAN": 0.59, "PBEsol": 0.43, "RPBE": 0.52}}, "along [10-1]": {"migration_barrier_eV": {"r²SCAN": 0.82, "PBEsol": 0.88, "RPBE": 0.68}}, "along [-12-1]": {"migration_barrier_eV": {"r²SCAN": 0.82, "PBEsol": 0.88, "RPBE": 0.68}}, "segregation_energy_eV_negative_if_bound": {"r²SCAN": -0.52, "PBEsol": -0.6, "RPBE": -0.38}, "easiest_top_over_the_lowest_state_in_the_perfect_crystal_eV": {"r²SCAN": 0.31, "PBEsol": 0.28, "RPBE": 0.31}, "easiest_direction_less_the_perfect_crystal_eV": {"r²SCAN": 0.24, "PBEsol": 0.46, "RPBE": 0.16}, "agreement": "The methods agree on the sign. In r²SCAN, PBEsol and RPBE the migration barrier is higher along the interface. They span 0.30 eV, or 65% of the largest.", "with_the_segregation_energy_counted": {"about": "That difference plus the segregation energy is the change in the activation energy of the flux that this defect carries, while it's dilute and in equilibrium with the perfect crystal. A strongly bound one soon fills its sites, and then gains less. Another defect may carry more.", "easiest_direction_less_the_perfect_crystal_eV": {"r²SCAN": -0.28, "PBEsol": -0.15, "RPBE": -0.22}, "agreement": "The methods agree on the sign. In r²SCAN, PBEsol and RPBE that flux has a lower activation energy along the interface. They span 0.13 eV, or 46% of the largest."}, "log10_rates": {"about": "The common logarithm of (kT/h) exp(−E/kT), per second, with that migration barrier as E. The prefactor is assumed, and entropies and correlation are left out, so it may be off by a few powers of ten. It's for a defect that is already there.", "at_100_C": {"easiest direction": {"r²SCAN": 1.8, "PBEsol": 1.0, "RPBE": 3.7, "spread": 2.7}, "perfect crystal": {"r²SCAN": 4.9, "PBEsol": 7.1, "RPBE": 5.9, "spread": 2.2}}, "at_400_C": {"easiest direction": {"r²SCAN": 7.0, "PBEsol": 6.6, "RPBE": 8.1, "spread": 1.5}, "perfect crystal": {"r²SCAN": 8.7, "PBEsol": 9.9, "RPBE": 9.3, "spread": 1.2}}}}, "structures": {"of": "O as an interstitial, at the interface, relaxed in r²SCAN", "cell_A": [[8.6688, 5.0049, 0.0], [-8.6688, 5.0049, 0.0], [0.0, 0.0, 23.9776]], "interface_at_z_A": 11.99, "symbols": "Sc Al Al Al N N N N Ti Ti Ti Ti Sc Al Al Al N N N N Ti Ti Ti Ti Sc Al Al Al N N N N Ti Ti Ti Ti Sc Al Al Al Sc Al Al Al Sc Al Al Al Sc Al Al Al Sc Al Al Al Ti Ti Ti Ti N N N N Ti Ti Ti Ti N N N N Ti Ti Ti Ti Sc Al Al Al Sc Al Al Al Sc Al Al Al Sc Al Al Al Sc Al Al Al Ti Ti Ti Ti N N N N Ti Ti Ti Ti N N N N Ti Ti Ti Ti Sc Al Al Al Sc Al Al Al Sc Al Al Al Sc Al Al Al Sc Al Al Al Ti Ti Ti Ti N N N N Ti Ti Ti Ti N N N N Ti Ti Ti Ti O", "lowest_form_A": [[1.44, 4.17, 23.0], [0.05, 1.64, 22.81], [-1.45, 4.23, 22.81], [2.84, 1.64, 22.81], [1.44, 0.84, 19.34], [2.9, 3.34, 19.35], [4.33, 0.85, 19.35], [-0.01, 3.34, 19.35], [0.01, 0.01, 20.51], [1.44, 2.5, 20.51], [2.88, 0.01, 20.51], [-1.45, 2.51, 20.58], [-1.45, 9.18, 23.0], [-2.84, 6.65, 22.81], [-4.34, 9.23, 22.81], [-0.05, 6.65, 22.81], [-1.45, 5.84, 19.34], [0.01, 8.34, 19.35], [1.44, 5.85, 19.35], [-2.9, 8.34, 19.35], [-2.88, 5.01, 20.51], [-1.45, 7.5, 20.51], [-0.01, 5.01, 20.51], [-4.34, 7.51, 20.58], [4.33, 9.18, 23.0], [2.94, 6.65, 22.81], [1.44, 9.23, 22.81], [5.73, 6.65, 22.81], [4.33, 5.84, 19.34], [5.79, 8.34, 19.35], [7.22, 5.85, 19.35], [2.88, 8.34, 19.35], [2.9, 5.01, 20.51], [4.33, 7.5, 20.51], [5.77, 5.01, 20.51], [1.44, 7.51, 20.58], [-1.44, 2.5, 1.27], [2.87, 0.01, 1.28], [1.44, 2.48, 1.28], [0.02, 0.02, 1.28], [1.44, 0.84, 3.62], [2.89, 3.34, 3.64], [4.33, 0.84, 3.64], [-0.01, 3.34, 3.64], [1.44, 4.19, 6.0], [-0.01, 1.68, 5.98], [-1.44, 4.17, 6.0], [2.89, 1.68, 5.98], [-1.44, 2.51, 8.39], [0.01, 5.01, 8.37], [1.44, 2.57, 8.29], [2.87, 5.01, 8.37], [1.44, 0.84, 10.43], [2.86, 3.39, 10.84], [4.36, 0.8, 10.84], [0.02, 3.39, 10.84], [2.93, -0.02, 13.16], [-1.47, 2.52, 13.12], [5.77, 0.0, 13.17], [1.44, 2.55, 13.16], [1.44, 4.2, 14.36], [-0.02, 1.68, 14.35], [-1.44, 4.17, 14.34], [2.9, 1.68, 14.35], [0.0, 3.35, 15.57], [4.34, 0.83, 15.57], [2.88, 3.35, 15.57], [1.44, 0.84, 15.57], [1.44, 2.51, 16.84], [-0.0, 0.0, 16.84], [-1.44, 2.5, 16.85], [2.89, 0.0, 16.84], [0.0, 1.67, 18.12], [1.44, 4.18, 18.12], [2.89, 1.67, 18.12], [-1.45, 4.18, 18.12], [-4.34, 7.51, 1.27], [-0.02, 5.02, 1.28], [-1.45, 7.49, 1.28], [-2.87, 5.02, 1.28], [-1.45, 5.84, 3.63], [0.0, 8.34, 3.64], [1.44, 5.85, 3.64], [-2.9, 8.34, 3.64], [-1.46, 9.17, 6.0], [-2.9, 6.68, 6.0], [-4.34, 9.17, 6.0], [0.0, 6.69, 6.0], [-4.34, 7.51, 8.39], [-2.88, 10.0, 8.37], [-1.45, 7.53, 8.37], [-0.06, 9.98, 8.29], [-1.45, 5.85, 10.65], [-0.05, 8.35, 10.84], [1.44, 5.79, 10.85], [-2.85, 8.38, 10.85], [0.01, 5.01, 13.17], [-4.32, 7.52, 13.12], [2.88, 5.01, 13.17], [-1.45, 7.52, 13.17], [-1.46, 9.17, 14.36], [-2.9, 6.68, 14.34], [-4.34, 9.18, 14.34], [-0.0, 6.68, 14.34], [-2.89, 8.34, 15.57], [1.44, 5.85, 15.57], [-0.01, 8.34, 15.57], [-1.45, 5.84, 15.56], [-1.45, 7.51, 16.85], [-2.89, 5.01, 16.85], [-4.34, 7.51, 16.85], [-0.0, 5.01, 16.85], [-2.89, 6.68, 18.12], [-1.44, 9.18, 18.12], [-0.0, 6.68, 18.12], [-4.34, 9.18, 18.12], [1.44, 7.51, 1.27], [5.76, 5.02, 1.29], [4.33, 7.49, 1.28], [2.91, 5.02, 1.28], [4.33, 5.84, 3.63], [5.79, 8.34, 3.64], [7.22, 5.85, 3.64], [2.88, 8.34, 3.64], [4.35, 9.18, 6.0], [2.88, 6.69, 6.0], [1.44, 9.18, 5.98], [5.79, 6.68, 6.0], [1.44, 7.52, 8.39], [2.94, 9.99, 8.29], [4.34, 7.53, 8.37], [5.77, 10.0, 8.37], [4.33, 5.84, 10.65], [5.73, 8.37, 10.85], [7.2, 5.8, 10.84], [2.94, 8.35, 10.84], [5.78, 5.0, 13.17], [1.44, 7.49, 13.12], [8.63, 4.99, 13.16], [4.34, 7.52, 13.17], [4.35, 9.17, 14.36], [2.89, 6.68, 14.34], [1.44, 9.16, 14.35], [5.78, 6.68, 14.34], [2.9, 8.34, 15.57], [7.22, 5.83, 15.57], [5.78, 8.34, 15.57], [4.33, 5.84, 15.56], [4.34, 7.51, 16.85], [2.89, 5.01, 16.85], [1.44, 7.52, 16.85], [5.78, 5.01, 16.85], [2.89, 6.68, 18.12], [4.33, 9.18, 18.12], [5.78, 6.68, 18.12], [1.44, 9.18, 18.12], [1.44, 0.84, 12.33]], "top_of_the_easiest_route_A": [[1.44, 4.17, 23.0], [0.05, 1.64, 22.81], [-1.45, 4.23, 22.81], [2.84, 1.64, 22.81], [1.44, 0.84, 19.34], [2.9, 3.34, 19.35], [4.33, 0.85, 19.35], [-0.01, 3.34, 19.35], [0.01, 0.01, 20.51], [1.44, 2.5, 20.51], [2.88, 0.01, 20.51], [-1.45, 2.51, 20.58], [-1.45, 9.18, 23.0], [-2.84, 6.65, 22.81], [-4.34, 9.23, 22.81], [-0.05, 6.65, 22.81], [-1.45, 5.84, 19.34], [0.01, 8.34, 19.35], [1.44, 5.85, 19.35], [-2.9, 8.34, 19.35], [-2.88, 5.01, 20.51], [-1.45, 7.5, 20.51], [-0.01, 5.01, 20.51], [-4.34, 7.51, 20.58], [4.33, 9.18, 23.0], [2.94, 6.65, 22.81], [1.44, 9.23, 22.81], [5.73, 6.65, 22.81], [4.33, 5.84, 19.34], [5.79, 8.34, 19.35], [7.22, 5.85, 19.35], [2.88, 8.34, 19.35], [2.9, 5.01, 20.51], [4.33, 7.5, 20.51], [5.77, 5.01, 20.51], [1.44, 7.51, 20.58], [-1.44, 2.5, 1.27], [2.88, 0.01, 1.29], [1.45, 2.48, 1.29], [0.02, 0.01, 1.29], [1.46, 0.83, 3.65], [2.9, 3.33, 3.66], [4.34, 0.84, 3.66], [0.0, 3.33, 3.65], [1.46, 4.18, 6.03], [-0.02, 1.68, 5.93], [-1.44, 4.16, 6.02], [2.91, 1.68, 6.04], [-1.39, 2.48, 8.4], [0.03, 4.98, 8.41], [1.59, 2.75, 8.44], [2.95, 5.05, 8.36], [1.44, 0.84, 10.72], [2.86, 3.37, 10.87], [4.32, 0.8, 10.86], [0.04, 3.4, 10.91], [2.89, 0.0, 13.18], [-1.45, 2.51, 13.12], [5.77, 0.0, 13.17], [1.44, 2.52, 13.19], [1.44, 4.18, 14.34], [-0.01, 1.68, 14.34], [-1.45, 4.17, 14.33], [2.9, 1.68, 14.34], [-0.0, 3.34, 15.57], [4.33, 0.84, 15.56], [2.88, 3.34, 15.57], [1.44, 0.84, 15.57], [1.44, 2.51, 16.84], [-0.0, 0.0, 16.84], [-1.45, 2.51, 16.84], [2.89, 0.0, 16.84], [0.0, 1.67, 18.12], [1.44, 4.18, 18.12], [2.89, 1.67, 18.12], [-1.45, 4.18, 18.12], [-4.33, 7.51, 1.28], [-0.02, 5.02, 1.29], [-1.44, 7.49, 1.29], [-2.87, 5.02, 1.29], [-1.44, 5.84, 3.64], [0.01, 8.34, 3.66], [1.45, 5.84, 3.66], [-2.88, 8.34, 3.66], [-1.44, 9.17, 6.03], [-2.89, 6.67, 6.0], [-4.32, 9.17, 6.0], [0.02, 6.66, 6.01], [-4.26, 7.53, 8.4], [-2.85, 10.01, 8.41], [-1.45, 7.44, 8.36], [-0.14, 9.76, 8.44], [-1.46, 5.85, 10.68], [-0.04, 8.36, 10.87], [1.44, 5.79, 10.87], [-2.85, 8.38, 10.87], [0.0, 5.01, 13.17], [-4.34, 7.51, 13.1], [2.88, 5.0, 13.16], [-1.45, 7.52, 13.16], [-1.45, 9.18, 14.34], [-2.9, 6.68, 14.33], [-4.34, 9.17, 14.33], [0.0, 6.68, 14.33], [-2.89, 8.35, 15.56], [1.44, 5.84, 15.56], [-0.0, 8.35, 15.57], [-1.45, 5.84, 15.56], [-1.45, 7.51, 16.84], [-2.89, 5.01, 16.84], [-4.34, 7.51, 16.84], [-0.0, 5.01, 16.84], [-2.89, 6.68, 18.12], [-1.45, 9.18, 18.12], [-0.0, 6.68, 18.12], [-4.34, 9.18, 18.12], [1.45, 7.51, 1.28], [5.76, 5.02, 1.29], [4.34, 7.49, 1.29], [2.91, 5.02, 1.29], [4.34, 5.84, 3.64], [5.8, 8.34, 3.66], [7.23, 5.84, 3.65], [2.9, 8.34, 3.66], [4.34, 9.18, 6.04], [2.9, 6.68, 6.0], [1.44, 9.16, 6.04], [5.8, 6.68, 6.02], [1.47, 7.44, 8.4], [2.89, 10.02, 8.38], [4.38, 7.53, 8.39], [5.79, 9.97, 8.39], [4.32, 5.86, 10.68], [5.73, 8.38, 10.86], [7.19, 5.78, 10.91], [2.92, 8.38, 10.86], [5.78, 5.01, 13.17], [1.44, 7.52, 13.1], [8.66, 5.01, 13.19], [4.33, 7.52, 13.17], [4.33, 9.18, 14.34], [2.88, 6.68, 14.33], [1.44, 9.17, 14.34], [5.78, 6.68, 14.34], [2.89, 8.35, 15.56], [7.22, 5.84, 15.57], [5.78, 8.35, 15.56], [4.33, 5.84, 15.56], [4.33, 7.51, 16.84], [2.89, 5.01, 16.84], [1.44, 7.51, 16.84], [5.78, 5.01, 16.84], [2.89, 6.68, 18.12], [4.33, 9.18, 18.12], [5.78, 6.68, 18.12], [1.44, 9.18, 18.12], [1.0, 1.1, 8.69]]}, "run_times": ["search for forms and paths on the learned potential PET-MAD (157 atoms): 1,822 s on 16 vCPUs (AMD EPYC).", "r²SCAN relaxations of forms, paths and saddles in the DFT code, 21 runs (109 to 157 atoms): 162 to 1,432 s each on 8 vCPUs (AMD EPYC, AMD EPYC 9755, Intel Xeon).", "search for forms and paths on the learned potential PET-MAD, 13 runs (109 to 157 atoms): 3 to 643 s each on 8 vCPUs (AMD EPYC, Intel Xeon).", "r²SCAN single point, with a search for lower electronic states, in the DFT code, 8 runs (156 to 157 atoms): 39 to 46 s each on one H100.", "PBEsol stresses of the perfect crystal, for its lattice, in the DFT code (4 atoms): 5 s on 16 vCPUs (AMD EPYC).", "PBEsol single point, with a search for lower electronic states, in the DFT code, 4 runs (156 to 157 atoms): 21 to 26 s each on one H100.", "RPBE stresses of the perfect crystal, for its lattice, in the DFT code (4 atoms): 5 s on 16 vCPUs (AMD EPYC).", "RPBE single point, with a search for lower electronic states, in the DFT code, 4 runs (156 to 157 atoms): 23 to 48 s each on one H100.", "r²SCAN single point, with a search for lower electronic states, in the DFT code, 5 runs (108 to 109 atoms): 304 to 815 s each on 8 vCPUs (AMD EPYC, Intel Xeon).", "PBEsol single point, with a search for lower electronic states, in the DFT code, 3 runs (108 to 109 atoms): 174 to 299 s each on 8 vCPUs (AMD EPYC, Intel Xeon).", "RPBE single point, with a search for lower electronic states, in the DFT code, 3 runs (108 to 109 atoms): 138 to 322 s each on 8 vCPUs (AMD EPYC, AMD EPYC 9755, Intel Xeon)."]}